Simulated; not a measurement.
{"property": "segregation of a dopant, solute or vacancy to a planar fault", "host": "ZnTe", "host_structure": "zinc-blende", "fault": "intrinsic stacking fault on (1 1 1)", "guest": "Br on a site of Te, at a charge of +1", "series": ["Guests on sites of Te at the intrinsic stacking fault on (1 1 1) in zinc-blende ZnTe"], "definition": "A segregation energy is that of the cell with the guest at a site, less that with it at the reference, 13.7 Å from the fault's middle. A negative one means that the fault binds the guest. The cell has a uniform background of opposite charge, and no free carriers. The record is for this charge alone, which needn't be the stable one. The fault is polar: in r²SCAN an electron's potential energy steps by −0.018 eV across it, as the height rises towards the cation face. So a positive guest lies 0.018 eV higher anywhere above the fault, until free carriers screen the step. Its energies are shifted to count from the crystal on the other side, with the repeated cell's own field taken out. Every method takes r²SCAN's step, so they agree more than they otherwise would.", "method": "r²SCAN, with plane waves and PAW, in a fixed periodic cell of 192 sites, in which the faults lie 28 Å apart and the guest 15.0 Å from its images. The learned potential PET-MAD, which knows no charge, relaxed 20 starts, with the guest or its neighbours pushed off each site. r²SCAN relaxed every atom, from each ideal site, shaken and without symmetry. The plane waves faded out smoothly about a cutoff of 360 eV, with Gaussian smearing of 0.01 eV, and energies are taken to zero width. The k-mesh was 2×2×1, shifted off Γ. The DFT code's search for lower electronic states ran on each final structure, and included magnetic ones. HSE06 and PBEsol repeated the main sites as single points on r²SCAN's structures, at 300 and 300 eV. The structures were scaled by 0.992 for PBEsol, which brings the pure host to that functional's own volume. There is no spin–orbit coupling, and no vibration or temperature. Neighbours are listed out to 3.23 Å, or to 1.22 times the nearest one's distance if that is more.", "known_errors": "No segregation energy has been checked against a measurement. Wider or longer cells moved ten guests' energies by 0.003 eV (3%) on average, and at most by 0.019. A search with about three times the starts, and harder shakes, changed one of 32 cases drawn at random by over 0.01 eV: an interstitial H, by 0.08. None of those guests had a lone pair.", "segregation_energy_on_the_site_nearest_the_fault's_middle_eV": {"r2SCAN": -0.009, "HSE06": -0.005, "PBEsol": -0.006}, "agreement": "Every method is within 0.01 of zero.", "sites": [{"height_ang": -0.45, "segregation_energy_eV": {"r2SCAN": -0.009, "HSE06": -0.005, "PBEsol": -0.006}, "r2SCAN": {"without_the_guest": {"stacking": "hexagonal", "neighbours_ang": "3 Zn at 2.651, 1 Zn at 2.656", "bader_charge_e": -0.61}, "neighbours_ang": "3 Zn at 2.804, 1 Zn at 2.834", "move_off_the_site_ang": 0.01, "bader_charge_e": -0.62, "gap_on_a_mesh_that_misses_the_band_edges_eV": 2.18}}, {"height_ang": 3.1, "segregation_energy_eV": {"r2SCAN": 0.003, "HSE06": 0.004, "PBEsol": 0.005}, "r2SCAN": {"without_the_guest": {"stacking": "hexagonal", "neighbours_ang": "3 Zn at 2.649, 1 Zn at 2.655", "bader_charge_e": -0.61}, "neighbours_ang": "3 Zn at 2.806, 1 Zn at 2.814", "move_off_the_site_ang": 0.0, "bader_charge_e": -0.61, "gap_on_a_mesh_that_misses_the_band_edges_eV": 2.19}}, {"height_ang": -3.99, "segregation_energy_eV": {"r2SCAN": 0.0}, "r2SCAN": {"without_the_guest": {"stacking": "cubic", "neighbours_ang": "4 Zn at 2.648", "bader_charge_e": -0.61}, "neighbours_ang": "3 Zn at 2.805, 1 Zn at 2.813", "move_off_the_site_ang": 0.01, "bader_charge_e": -0.61, "gap_on_a_mesh_that_misses_the_band_edges_eV": 2.17}}, {"height_ang": -11.05, "segregation_energy_eV": {"r2SCAN": 0.0}, "r2SCAN": {"without_the_guest": {"stacking": "cubic", "neighbours_ang": "4 Zn at 2.648", "bader_charge_e": -0.61}, "neighbours_ang": "4 Zn at 2.805", "move_off_the_site_ang": 0.0, "bader_charge_e": -0.61, "gap_on_a_mesh_that_misses_the_band_edges_eV": 2.16}}, {"height_ang": 13.69, "role": "the reference", "stands_at_eV": 0.018, "r2SCAN": {"without_the_guest": {"stacking": "cubic", "neighbours_ang": "4 Zn at 2.648", "bader_charge_e": -0.61}, "neighbours_ang": "2 Zn at 2.800, 2 Zn at 2.811", "move_off_the_site_ang": 0.0, "bader_charge_e": -0.61, "gap_on_a_mesh_that_misses_the_band_edges_eV": 2.16}}], "clean_fault_r2SCAN": {"energy_mJ_per_m2": 22.3, "expansion_along_the_normal_ang": 0.034, "volume_for_each_site_ang3": 28.61}, "perfect_crystal_r2SCAN": {"space_group": "F-43m (216)", "unstrained_cell_to_which_the_indices_refer": {"a_ang": 6.114, "b_ang": 6.114, "c_ang": 6.114, "alpha": 90.0, "beta": 90.0, "gamma": 90.0}, "bulk_modulus_at_fixed_shape_and_sites_GPa": 50, "unstrained_gap_eV": 1.8}, "structures_r2SCAN": {"about": "The atoms are those nearest the guest, in Å from it, with z along the fault's normal.", "cell_ang": [[12.97, -7.488, 0.0], [0.0, 14.977, 0.0], [0.0, 0.0, 28.275]], "at_a_height_of_-0.45_ang": ["Br 0.000 0.000 0.000", "Zn -2.290 1.322 0.932", "Zn 2.290 1.322 0.932", "Zn 0.000 -2.645 0.932", "Zn 0.000 0.000 -2.834", "Te 2.139 3.751 -0.023", "Te 4.318 -0.023 -0.023", "Te -2.179 -3.728 -0.023", "Te 2.179 -3.728 -0.023", "Te -4.318 -0.023 -0.023", "Te -2.139 3.751 -0.023", "Te -2.154 1.244 3.541", "Te 2.154 1.244 3.542", "Te 0.000 -2.487 3.542", "Te 2.176 1.256 -3.535", "Te 0.000 -2.512 -3.535", "Te -2.176 1.256 -3.535", "Zn 0.000 0.000 4.445"], "at_the_reference": ["Br 0.000 0.000 0.000", "Zn -0.001 0.000 -2.800", "Zn 2.285 -1.320 0.935", "Zn -0.001 2.649 0.938", "Zn -2.295 -1.324 0.939", "Te 2.141 -1.237 3.537", "Te 4.317 0.019 -0.014", "Te 2.142 -3.749 -0.014", "Te 2.171 1.255 -3.515", "Te -0.002 2.475 3.538", "Te -0.002 -2.509 -3.515", "Te -2.145 -1.237 3.539", "Te 2.175 3.732 -0.015", "Te -2.145 -3.750 -0.014", "Te -2.174 1.255 -3.515", "Te -2.177 3.732 -0.015", "Te -4.321 0.019 -0.015"]}, "run_times": ["r²SCAN relaxation of the perfect crystal, in the DFT code (2 atoms): 9 s on 8 vCPUs (AMD EPYC).", "r²SCAN relaxation of a fault, with single points of it and of the perfect crystal, in the DFT code, 2 runs (16 to 28 atoms): 59 to 115 s each on 16 vCPUs (AMD EPYC).", "a search of a guest's sites and forms on the learned potential PET-MAD (192 atoms): 66 s on 16 vCPUs (Intel Xeon).", "r²SCAN runs of the wide cell without a guest, in the DFT code, 2 runs (192 atoms): 39 to 347 s each on 16 vCPUs (AMD EPYC, Intel Xeon).", "r²SCAN relaxation and single point of a guest at one site, in the DFT code, 5 runs (192 atoms): 665 to 1,094 s each on 16 vCPUs (AMD EPYC, Intel Xeon).", "HSE06 single points on r²SCAN's structures, in the DFT code (192 atoms): 3,139 s on 32 vCPUs (AMD EPYC 9755).", "PBEsol search for the perfect crystal's volume, in the DFT code (2 atoms): 5 s on 8 vCPUs (AMD EPYC).", "PBEsol single points on r²SCAN's structures, in the DFT code, 3 runs (192 atoms): 238 to 351 s each on 16 vCPUs (AMD EPYC, Intel Xeon 6975P-C)."]}